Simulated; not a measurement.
{"material": "Fd-3m HfMo₂(111) on C2/c Y₂GeO₅(20-1)", "family": "metals on semiconductors and insulators", "design": {"substrate": "Y2GeO5", "film": "HfMo2", "fit": 1}, "method": "One abrupt interface between two stoichiometric slabs in vacuum, at 0 K, with the film strained to the substrate. Indices are on the axes of each space group's standard setting. Each crystal was relaxed beforehand in r²SCAN+rVV10 in VASP. The learned potential PET-MAD ranked its faces and endings, and with D3 chose the arrangement, and but for magnetic metals and some other magnets set the film's thinning and inner displacements and each slab's far face, which DFT holds as they are. r²SCAN+rVV10 in our DFT code (PAW, 480 eV, dipole correction) relaxed up to 6 Å on each side of the interface, and the same atoms of each slab alone, for up to three pairs of endings. The values are those of the pair with the highest work of separation less the cost of its two cuts, which is the potential's less what the bare slabs gain in DFT. Band edges are those of the unstrained bulk crystals in HSE06, plus any spin–orbit shift from r²SCAN in VASP, lined up by the atoms' potentials in each slab's middle, and followed to the interface along any field there.", "check_against_measurements": {"summary": "The barriers were compared with published measurements on 249 pairs, whatever face was measured and with a pair's two barriers related by its measured gap, and were 0.45 eV off for electrons and 0.53 for holes (root mean square), with the largest misses on wide gaps. Their differences between two substrates under one metal beat predicting none, though for electrons only narrowly without the gaps of over 5 eV, but those between two metals on one substrate didn't: they were 0.44 eV off against 0.38, though 70% of those measured at 0.2 eV or more had the right sign. The works were compared with those of 62 pairs, mostly from liquid drops on ceramics or glass and then raised by 28% (the median by which the solid metals' calculated surface energies exceed their liquids' measured surface tensions), and were 0.76 J/m² too high on average, most of all on nitrides, SiC and diamond, and their differences were worse than predicting none (1.04 against 0.54 J/m²). The dipole is unchecked. Where two metals' barriers were calculated to differ by 0.65 eV or more, the measured difference was typically a third of that, so a ranking of metals is the calculation's, and may not hold in real contacts. The 25 electron barriers that were calculated at 0.6 eV or less, with 1.5 eV or more for holes, were 0.5 eV too low on average. About a fifth of the library was added after this comparison: most of its magnets, ordered alloys and semimetals, every crystal of over 24 atoms, and those with Pr, Nd or a noble gas. Eleven electron barriers with those metals, seven of them Cr's, were then 0.77 eV off, or 0.43 without Cr on BN, which was 2.2 eV too low. Three more were stopped unfinished.", "properties": {"electron barrier": {"bar": "missed, with an error in a change of substrate of 0.63 eV, against a bar of 0.40 and 1.31 for predicting no change", "least_change_taken_as_resolved": "0.65 eV"}, "hole barrier": {"bar": "missed, with an error in a change of substrate of 0.80 eV, against a bar of 0.40 and 1.71 for predicting no change", "least_change_taken_as_resolved": "0.8 eV"}}, "failed": {"a barrier's change between two metals on one substrate": "an error of 0.44 eV, against a bar of 0.40 and 0.38 for predicting no change", "work of separation": "an error in a change of 1.04 J/m², against a bar of 0.45 and 0.54 for predicting no change"}}, "known_limit": "Against measurements of liquid metals on crystals with a gap, this method's works of separation did worse than predicting no change. They are those of ideal, clean faces, and can be many times the measured ones, above all on diamond, SiC and nitrides. Our DFT code often warns that a k-mesh, which is shifted off Γ, lacks the crystal's symmetry. For 107 bulk crystals with that warning, the HSE06 gaps were within 0.1 eV of VASP's. Its effect on the slabs is untested.", "warnings": ["Only those faces of Y₂GeO₅ that have small cells were tried, so it may have one of lower energy.", "Nothing tests how far the two crystals would react in time, or whether this interface could be grown. Other faces, endings or oxygen contents can give very different values."], "caution": "Some of these results are doubtful; see the notes after them.", "substrate": {"formula": "Y2GeO5", "space_group": "C2/c", "lattice_lengths_A": [14.874, 6.804, 10.409], "face": "(20-1)", "cells_in_the_ending": 1, "outer_planes_before_relaxing": "O, YO at 1.2 Å, YGeO at 1.5 Å, O₂ at 1.8 Å", "on_the_relaxed_bare_face": "each element's outermost atom lies at a depth of 0.0 Å for O, 1.1 Å for Y and 1.2 Å for Ge", "hse06_gap_eV": 5.86, "r2scan_rvv10_gap_without_spin_orbit_coupling_eV": 4.73, "spin_orbit_coupling_included": true, "bare_ionisation_energy_eV": 7.55, "bare_electron_affinity_eV": 1.69}, "film": {"formula": "HfMo2", "space_group": "Fd-3m", "lattice_lengths_A": [7.535, 7.535, 7.535], "face": "(111)", "cells_in_the_ending": 1, "outer_planes_before_relaxing": "Hf, Mo at 0.5 Å, Hf at 1.1 Å, Mo₃ at 2.7 Å", "on_the_relaxed_bare_face": "each element's outermost atom lies at a depth of 0.0 Å for Hf and 0.4 Å for Mo", "note": "The lattice lengths are the unstrained crystal's, and the bare levels the strained film's.", "bare_work_function_eV": 3.75}, "fit": "5 cells of HfMo₂(111) on 2 of Y₂GeO₅(20-1), with [1-21] along [112], in 123.1 Å² and 250 atoms; the film is strained by +4.7% and −4.4% in the plane and +0.2% along its normal", "values": {"electron_barrier_eV": 1.49, "hole_barrier_eV": 4.37, "work_of_separation_J_per_m2": 2.58, "shortest_distance_across_A": 1.98, "interface_dipole_eV": 0.57}, "standard_errors": {}, "definitions": {"electron_barrier_eV": "The substrate's conduction edge less the Fermi level.", "hole_barrier_eV": "The Fermi level less the substrate's valence edge.", "work_of_separation_J_per_m2": "The energy to part the interface into two relaxed slabs, with the film still strained.", "shortest_distance_across_A": "The shortest distance between an atom of the substrate and one of the film.", "interface_dipole_eV": "How far joining raises the film's levels against the substrate's, from where a common vacuum level puts them."}, "search": ["the learned potential PET-MAD, with D3's dispersion, relaxed 48 placings of 3 pairs of endings, and has a work of separation of 2.39 J/m² for this one", "Y₂GeO₅ ends, before relaxing and in one cell of its face, in O, YO at 1.2 Å, YGeO at 1.5 Å, O₂ at 1.8 Å", "HfMo₂ ends, before relaxing and in one cell of its face, in Hf, Mo at 0.5 Å, Hf at 1.1 Å, Mo₃ at 2.7 Å"], "other_endings": ["in the same DFT with HfMo₂ ending in Mo₃, Hf at 1.6 Å, Mo at 2.2 Å, Hf at 2.7 Å, which ranks 0.57 J/m² behind: electron barrier 1.94 eV, hole barrier 3.92 eV, dipole +1.11 eV and work of separation 1.98 J/m², with a bare work function of 4.74 eV for HfMo₂ and Mo–O nearest across (its joined cell's furthest atom, of O, moved 1.88 Å; less sure, for a rearranged joined cell and the start of a reaction or of mixing)", "in the same DFT with HfMo₂ ending in Hf, Mo₃ at 1.6 Å, which ranks 0.67 J/m² behind: electron barrier 1.17 eV, hole barrier 4.69 eV, dipole +0.22 eV and work of separation 2.01 J/m², with a bare work function of 3.08 eV for HfMo₂ and Hf–O nearest across (its joined cell's furthest atom, of O, moved 1.87 Å; less sure, for a rearranged joined cell and the start of a reaction or of mixing)"], "bonding": "shortest distance across 1.98 Å (Hf–O, the film's atom first); contacts within 1.17 times their covalent radii and 0.7 Å of both atoms' shortest: Hf–O 8.9 per nm² at 1.98–2.29 Å, Mo–O 2.4 per nm² at 2.04–2.32 Å, Mo–Ge 1.6 per nm² at 2.52–2.58 Å, Mo–Y 1.6 per nm² at 3.03–3.23 Å, Hf–Y 0.8 per nm² at 3.53 Å", "structure": {"cell_A": [[3.402, 9.044, 0.0], [-13.607, 0.0, 0.0], [0.0, 0.0, 44.8]], "symbols": "O O Y O Y Ge O O O O Ge Y O Y O O O O Y O Y Ge O O O O Ge Y O Y O O O O Y O Y Ge O O O O Ge Y O Y O O O O Y O Y Ge O O O O Ge Y O Y O O O O Y O Y Ge O O O O Ge Y O Y O O O O Y O Y Ge O O O O Ge Y O Y O O O O Y O Y Ge O O O O Ge Y O Y O O O O Y O Y Ge O O O O Ge Y O Y O O O O Y O Y Ge O O O O Ge Y O Y O O O O Y O Y Ge O O O O Ge Y O Y O O Mo Mo Mo Hf Mo Hf Mo Mo Mo Hf Mo Hf Mo Mo Mo Hf Mo Hf Mo Mo Mo Hf Mo Hf Mo Mo Mo Hf Mo Hf Mo Mo Mo Hf Mo Hf Mo Mo Mo Hf Mo Hf Mo Mo Mo Hf Mo Hf Mo Mo Mo Hf Mo Hf Mo Mo Mo Hf Mo Hf Mo Mo Mo Hf Mo Hf Mo Mo Mo Hf Mo Hf Mo Mo Mo Hf Mo Hf Mo Mo Mo Hf Mo Hf Mo Mo Mo Hf Mo Hf", "substrate_atoms": 160, "positions_from_the_learned_potential_A": [[-6.5, 5.42, 7.29], [-0.33, 1.49, 8.01], [-5.04, 0.9, 8.38], [-5.03, 3.17, 8.42], [-7.15, 3.69, 8.54], [-6.15, 6.6, 8.48], [-2.48, 4.53, 8.84], [-7.28, 7.99, 8.38], [-3.21, 1.7, 9.42], [-6.83, 5.78, 9.94], [-3.66, 3.41, 9.48], [-2.22, 6.67, 9.53], [-4.57, 7.18, 9.05], [-1.38, 0.47, 9.6], [-9.39, 8.91, 9.99], [-0.85, 2.58, 10.51], [-4.25, 3.97, 11.02], [-2.75, 6.58, 11.58], [-5.13, 5.99, 11.74], [-4.8, 8.64, 11.87], [-9.34, 8.83, 12.21], [-7.43, 2.99, 12.17], [-3.93, 0.81, 12.37], [-6.72, 4.54, 12.55], [-6.79, 7.14, 12.83], [-6.31, 1.87, 12.88], [-6.16, 8.76, 13.03], [-4.29, 2.92, 13.04], [-2.03, 3.1, 13.24], [-8.56, 5.7, 13.36], [-4.07, 5.16, 13.58], [-9.15, 7.79, 14.17], [-2.35, 0.21, 14.64], [-4.07, 2.84, 15.23], [-1.75, 2.3, 15.45], [-2.03, 4.9, 15.57], [-4.29, 5.08, 15.77], [-9.56, 8.29, 15.78], [-6.31, 6.13, 15.93], [-6.79, 0.86, 15.98], [-6.82, 3.41, 16.46], [-3.89, 7.19, 16.52], [-7.45, 5.03, 16.67], [-5.91, 8.24, 16.68], [-8.17, 8.42, 16.87], [-5.05, 1.97, 16.99], [-2.73, 1.44, 17.21], [-4.46, 4.07, 17.8], [-7.86, 5.52, 18.28], [-6.13, 8.16, 18.86], [-8.45, 7.62, 19.08], [-4.77, 1.17, 19.2], [-2.51, 1.35, 19.4], [-4.05, 4.56, 19.41], [-7.29, 2.41, 19.56], [-3.38, 6.16, 19.65], [-3.39, 8.75, 20.03], [-2.94, 3.46, 20.2], [-6.16, 1.31, 20.29], [-7.7, 4.53, 20.29], [-5.42, 4.7, 20.54], [-5.08, 7.31, 20.65], [-7.48, 6.75, 20.94], [-2.74, 0.22, 21.33], [-5.88, 1.8, 21.95], [-7.32, 4.41, 22.59], [-5.12, 3.94, 22.68], [-5.3, 6.46, 22.93], [-7.53, 6.65, 23.12], [-2.87, 0.79, 22.94], [-2.84, 7.57, 22.83], [-3.58, 2.38, 23.15], [-3.48, 4.88, 23.98], [-7.36, 8.81, 23.62], [-3.87, 6.73, 24.11], [-6.07, 0.51, 23.78], [-1.33, 1.12, 23.62], [-1.72, 3.35, 24.0], [-5.7, 3.41, 25.41], [-5.27, 8.33, 25.77], [0.3, 5.42, 7.29], [-7.13, 1.49, 8.01], [-11.85, 0.9, 8.38], [-11.83, 3.17, 8.42], [-0.34, 3.69, 8.54], [0.66, 6.6, 8.48], [-9.28, 4.53, 8.84], [-0.47, 7.99, 8.38], [-10.02, 1.7, 9.42], [-0.02, 5.78, 9.94], [-10.46, 3.41, 9.48], [-9.03, 6.67, 9.53], [2.24, 7.18, 9.05], [-8.19, 0.47, 9.6], [-2.59, 8.91, 9.99], [-7.65, 2.58, 10.51], [-11.06, 3.97, 11.02], [-9.56, 6.58, 11.58], [1.68, 5.99, 11.74], [2.0, 8.64, 11.87], [-2.54, 8.83, 12.21], [-0.63, 2.99, 12.17], [-10.73, 0.81, 12.37], [0.08, 4.54, 12.55], [0.01, 7.14, 12.83], [0.49, 1.87, 12.88], [0.65, 8.76, 13.03], [-11.1, 2.92, 13.04], [-8.84, 3.1, 13.24], [-1.75, 5.7, 13.36], [-10.88, 5.16, 13.58], [-2.35, 7.79, 14.17], [-9.15, 0.21, 14.64], [-10.88, 2.84, 15.23], [-8.56, 2.3, 15.45], [-8.84, 4.9, 15.57], [-11.1, 5.08, 15.77], [-2.75, 8.29, 15.78], [0.49, 6.13, 15.93], [0.01, 0.86, 15.98], [-0.01, 3.41, 16.46], [-10.7, 7.19, 16.52], [-0.65, 5.03, 16.67], [0.89, 8.24, 16.68], [-1.37, 8.42, 16.87], [-11.86, 1.97, 16.99], [-9.54, 1.44, 17.21], [-11.26, 4.07, 17.8], [-1.05, 5.52, 18.28], [0.67, 8.16, 18.86], [-1.65, 7.62, 19.08], [-11.57, 1.17, 19.2], [-9.31, 1.35, 19.4], [-10.85, 4.56, 19.41], [-0.49, 2.41, 19.56], [-10.19, 6.16, 19.63], [-10.23, 8.72, 20.13], [-9.73, 3.46, 20.18], [-12.97, 1.28, 20.28], [-0.93, 4.53, 20.24], [1.34, 4.69, 20.48], [1.63, 7.26, 20.58], [-0.65, 6.7, 20.84], [-9.01, 0.34, 21.46], [-12.58, 1.68, 21.91], [-0.66, 4.51, 22.5], [-12.0, 3.76, 22.55], [1.46, 6.86, 22.81], [-0.76, 6.67, 23.01], [-9.58, 0.86, 23.01], [-9.49, 7.37, 24.21], [-10.32, 2.42, 23.03], [-10.22, 5.05, 23.14], [-0.51, 8.79, 23.96], [-11.09, 6.27, 24.19], [-12.86, 0.62, 23.95], [-8.19, 1.36, 24.08], [-8.78, 3.65, 23.98], [0.56, 2.89, 24.35], [1.77, 8.25, 25.8], [-8.56, 4.2, 37.33], [-11.01, 5.18, 37.51], [-10.71, 2.36, 37.38], [0.53, 3.3, 35.92], [-10.13, 3.91, 35.35], [1.68, 6.3, 34.8], [-11.6, 3.57, 33.2], [-0.37, 4.47, 33.18], [-9.56, 5.37, 33.19], [1.66, 6.25, 31.57], [0.52, 3.24, 31.04], [-10.13, 3.82, 30.52], [-0.94, 2.94, 28.93], [-12.16, 2.02, 28.92], [1.1, 4.76, 28.9], [-10.09, 3.83, 27.35], [-2.42, 2.61, 26.92], [0.64, 3.19, 26.32], [-3.8, 2.39, 37.33], [-6.25, 3.37, 37.51], [-5.95, 0.55, 37.38], [-8.31, 1.49, 35.92], [-5.37, 2.1, 35.35], [-7.16, 4.49, 34.8], [-6.84, 1.76, 33.2], [-9.22, 2.66, 33.18], [-4.79, 3.56, 33.19], [-7.18, 4.44, 31.57], [-8.31, 1.43, 31.04], [-5.38, 2.02, 30.46], [-9.77, 1.08, 28.93], [-7.4, 0.16, 28.88], [-7.74, 2.89, 28.82], [-5.45, 1.99, 27.11], [-11.4, 0.73, 26.88], [-8.45, 1.19, 26.32], [-4.48, 7.82, 37.33], [-6.93, 8.8, 37.51], [-6.63, 5.98, 37.38], [-8.99, 6.92, 35.92], [-6.05, 7.52, 35.35], [-11.24, 0.87, 34.8], [-7.52, 7.18, 33.2], [-9.9, 8.09, 33.18], [-5.47, 8.99, 33.19], [-11.27, 0.83, 31.57], [-9.0, 6.85, 31.03], [-6.05, 7.42, 30.48], [-10.54, 6.51, 28.88], [-8.13, 5.58, 28.88], [-8.47, 8.28, 28.88], [-6.14, 7.26, 27.23], [1.65, 6.19, 26.6], [-9.08, 6.76, 26.28], [-12.64, 0.59, 37.33], [-1.49, 1.56, 37.51], [2.22, 7.79, 37.38], [-0.15, 8.72, 35.92], [-0.61, 0.29, 35.35], [-2.4, 2.68, 34.8], [1.33, 8.99, 33.2], [-4.45, 0.85, 33.18], [-0.03, 1.75, 33.19], [-2.42, 2.64, 31.57], [-0.18, 8.67, 31.03], [-0.62, 0.21, 30.52], [-1.69, 8.3, 28.79], [0.68, 7.41, 28.92], [-3.05, 1.05, 28.85], [-0.68, 0.19, 27.32], [-3.22, 7.82, 26.48], [-0.24, 8.55, 26.16], [0.29, 6.01, 37.33], [-2.17, 6.99, 37.51], [-1.86, 4.17, 37.38], [-4.23, 5.11, 35.92], [-1.29, 5.72, 35.35], [-3.08, 8.11, 34.8], [-2.75, 5.37, 33.2], [-5.13, 6.28, 33.18], [-0.71, 7.18, 33.19], [-3.1, 8.06, 31.57], [-4.24, 5.04, 31.0], [-1.32, 5.64, 30.49], [-5.75, 4.69, 28.81], [-3.36, 3.83, 28.87], [-3.69, 6.53, 28.74], [-1.22, 5.63, 27.23], [-7.26, 4.46, 26.6], [-4.21, 4.7, 26.11]], "relaxed_positions_A": [[-6.5, 5.42, 7.29], [-0.33, 1.49, 8.01], [-5.04, 0.9, 8.38], [-5.03, 3.17, 8.42], [-7.15, 3.69, 8.54], [-6.15, 6.6, 8.48], [-2.48, 4.53, 8.84], [-7.28, 7.99, 8.38], [-3.21, 1.7, 9.42], [-6.83, 5.78, 9.94], [-3.66, 3.41, 9.48], [-2.22, 6.67, 9.53], [-4.57, 7.18, 9.05], [-1.38, 0.47, 9.6], [-9.39, 8.91, 9.99], [-0.85, 2.58, 10.51], [-4.25, 3.97, 11.02], [-2.75, 6.58, 11.58], [-5.13, 5.99, 11.74], [-4.8, 8.64, 11.87], [-9.34, 8.83, 12.21], [-7.43, 2.99, 12.17], [-3.93, 0.81, 12.37], [-6.72, 4.54, 12.55], [-6.79, 7.14, 12.83], [-6.31, 1.87, 12.88], [-6.16, 8.76, 13.03], [-4.29, 2.92, 13.04], [-2.03, 3.1, 13.24], [-8.56, 5.7, 13.36], [-4.07, 5.16, 13.58], [-9.15, 7.79, 14.17], [-2.35, 0.21, 14.64], [-4.07, 2.84, 15.23], [-1.75, 2.3, 15.45], [-2.03, 4.9, 15.57], [-4.29, 5.08, 15.77], [-9.56, 8.29, 15.78], [-6.31, 6.13, 15.93], [-6.79, 0.86, 15.98], [-6.82, 3.41, 16.46], [-3.89, 7.19, 16.52], [-7.45, 5.03, 16.67], [-5.91, 8.24, 16.68], [-8.17, 8.42, 16.87], [-5.05, 1.97, 16.99], [-2.73, 1.44, 17.21], [-4.46, 4.07, 17.8], [-7.86, 5.52, 18.28], [-6.13, 8.16, 18.86], [-8.45, 7.62, 19.08], [-4.77, 1.17, 19.2], [-2.51, 1.35, 19.4], [-4.05, 4.56, 19.41], [-7.29, 2.41, 19.56], [-3.4, 6.17, 19.62], [-3.38, 8.74, 20.01], [-2.9, 3.46, 20.12], [-6.16, 1.31, 20.29], [-7.67, 4.52, 20.32], [-5.4, 4.69, 20.57], [-5.05, 7.31, 20.72], [-7.48, 6.73, 20.89], [-2.78, 0.23, 21.31], [-5.88, 1.81, 21.94], [-7.37, 4.39, 22.59], [-5.18, 3.99, 22.82], [-5.38, 6.52, 22.98], [-7.61, 6.65, 23.08], [-2.92, 0.85, 22.91], [-2.93, 7.56, 22.76], [-3.57, 2.46, 23.08], [-3.55, 4.96, 24.09], [-7.52, 8.84, 23.25], [-3.98, 6.9, 24.24], [-6.13, 0.46, 23.72], [-1.37, 1.16, 23.59], [-1.75, 3.38, 24.06], [-5.73, 3.41, 25.32], [-6.56, 8.74, 25.78], [0.3, 5.42, 7.29], [-7.13, 1.49, 8.01], [-11.85, 0.9, 8.38], [-11.83, 3.17, 8.42], [-0.34, 3.69, 8.54], [0.66, 6.6, 8.48], [-9.28, 4.53, 8.84], [-0.47, 7.99, 8.38], [-10.02, 1.7, 9.42], [-0.02, 5.78, 9.94], [-10.46, 3.41, 9.48], [-9.03, 6.67, 9.53], [2.24, 7.18, 9.05], [-8.19, 0.47, 9.6], [-2.59, 8.91, 9.99], [-7.65, 2.58, 10.51], [-11.06, 3.97, 11.02], [-9.56, 6.58, 11.58], [1.68, 5.99, 11.74], [2.0, 8.64, 11.87], [-2.54, 8.83, 12.21], [-0.63, 2.99, 12.17], [-10.73, 0.81, 12.37], [0.08, 4.54, 12.55], [0.01, 7.14, 12.83], [0.49, 1.87, 12.88], [0.65, 8.76, 13.03], [-11.1, 2.92, 13.04], [-8.84, 3.1, 13.24], [-1.75, 5.7, 13.36], [-10.88, 5.16, 13.58], [-2.35, 7.79, 14.17], [-9.15, 0.21, 14.64], [-10.88, 2.84, 15.23], [-8.56, 2.3, 15.45], [-8.84, 4.9, 15.57], [-11.1, 5.08, 15.77], [-2.75, 8.29, 15.78], [0.49, 6.13, 15.93], [0.01, 0.86, 15.98], [-0.01, 3.41, 16.46], [-10.7, 7.19, 16.52], [-0.65, 5.03, 16.67], [0.89, 8.24, 16.68], [-1.37, 8.42, 16.87], [-11.86, 1.97, 16.99], [-9.54, 1.44, 17.21], [-11.26, 4.07, 17.8], [-1.05, 5.52, 18.28], [0.67, 8.16, 18.86], [-1.65, 7.62, 19.08], [-11.57, 1.17, 19.2], [-9.31, 1.35, 19.4], [-10.85, 4.56, 19.41], [-0.49, 2.41, 19.56], [-10.23, 6.18, 19.58], [-10.21, 8.72, 20.18], [-9.69, 3.47, 20.12], [-12.97, 1.3, 20.29], [-0.92, 4.53, 20.27], [1.34, 4.69, 20.48], [1.63, 7.26, 20.61], [-0.66, 6.71, 20.83], [-8.93, 0.39, 21.42], [-12.65, 1.79, 21.9], [-0.73, 4.52, 22.51], [-12.05, 3.84, 22.62], [1.44, 6.88, 22.82], [-0.82, 6.69, 23.0], [-9.66, 0.9, 22.9], [-9.5, 7.4, 24.24], [-10.33, 2.49, 22.93], [-10.2, 5.11, 23.09], [-0.54, 8.84, 23.93], [-11.11, 6.26, 24.19], [-12.92, 0.63, 23.93], [-8.28, 1.32, 24.03], [-8.82, 3.66, 24.01], [0.53, 2.88, 24.35], [1.77, 8.27, 25.75], [-8.56, 4.15, 37.34], [-11.01, 5.13, 37.53], [-10.71, 2.31, 37.4], [0.54, 3.25, 35.93], [-10.13, 3.85, 35.36], [1.68, 6.24, 34.81], [-11.6, 3.51, 33.21], [-0.37, 4.42, 33.2], [-9.55, 5.32, 33.2], [1.66, 6.2, 31.59], [0.53, 3.19, 31.04], [-10.11, 3.78, 30.5], [-0.94, 2.89, 28.89], [-12.16, 1.98, 28.92], [1.1, 4.71, 28.88], [-10.07, 3.74, 27.31], [-2.41, 2.61, 26.91], [0.65, 3.19, 26.3], [-3.79, 2.34, 37.34], [-6.25, 3.32, 37.53], [-5.94, 0.5, 37.4], [-8.31, 1.44, 35.93], [-5.37, 2.05, 35.36], [-7.16, 4.44, 34.81], [-6.83, 1.7, 33.21], [-9.21, 2.61, 33.2], [-4.79, 3.51, 33.2], [-7.18, 4.39, 31.59], [-8.31, 1.37, 31.03], [-5.39, 1.96, 30.43], [-9.77, 1.04, 28.92], [-7.41, 0.09, 28.81], [-7.74, 2.81, 28.8], [-5.44, 2.0, 27.1], [-11.35, 0.75, 26.84], [-8.45, 1.01, 26.16], [-4.47, 7.77, 37.34], [-6.93, 8.75, 37.53], [-6.63, 5.92, 37.4], [-8.99, 6.86, 35.93], [-6.05, 7.47, 35.36], [-11.24, 0.82, 34.81], [-7.52, 7.13, 33.21], [-9.9, 8.03, 33.2], [-5.47, 8.94, 33.2], [-11.27, 0.77, 31.59], [-8.99, 6.79, 31.03], [-6.05, 7.38, 30.47], [-10.52, 6.47, 28.87], [-8.11, 5.55, 28.82], [-8.46, 8.26, 28.86], [-6.08, 7.28, 27.18], [1.66, 6.1, 26.56], [-9.12, 6.71, 26.24], [-12.64, 0.53, 37.34], [-1.49, 1.51, 37.53], [2.22, 7.73, 37.4], [-0.14, 8.67, 35.93], [-0.61, 0.24, 35.36], [-2.4, 2.63, 34.81], [1.33, 8.94, 33.21], [-4.45, 0.8, 33.2], [-0.03, 1.7, 33.2], [-2.42, 2.58, 31.59], [-0.18, 8.62, 31.04], [-0.63, 0.15, 30.5], [-1.67, 8.28, 28.8], [0.7, 7.37, 28.89], [-3.03, 1.02, 28.83], [-0.67, 0.13, 27.3], [-3.2, 7.9, 26.48], [-0.21, 8.55, 26.12], [0.29, 5.96, 37.34], [-2.17, 6.94, 37.53], [-1.86, 4.11, 37.4], [-4.23, 5.05, 35.93], [-1.29, 5.66, 35.36], [-3.08, 8.05, 34.81], [-2.75, 5.32, 33.21], [-5.13, 6.22, 33.2], [-0.71, 7.13, 33.2], [-3.1, 8.01, 31.59], [-4.24, 4.98, 31.02], [-1.31, 5.59, 30.47], [-5.74, 4.66, 28.82], [-3.37, 3.79, 28.85], [-3.69, 6.47, 28.82], [-1.26, 5.64, 27.23], [-7.23, 4.44, 26.6], [-4.27, 4.77, 26.11]], "largest_force_eV_per_A": 0.025}, "notes_on_the_results": {"warnings": ["The joined cell has rearranged, moving an atom of O in Y₂GeO₅ by 2.7 Å, and another search could end elsewhere.", "The crystals have begun to react or mix, and the values include that. These atoms have lost at least half of their shortest bonds to their own crystal, and are bonded to the other: 1 O of Y₂GeO₅ (from Y to Hf), 1 O of Y₂GeO₅ (from Ge to Mo) and 1 O of Y₂GeO₅ (from Ge to Hf)."]}, "run_times": ["structure search with the learned potential PET-MAD and D3 (250 atoms): 980 s on 16 vCPUs (AMD EPYC).", "r²SCAN+rVV10 potentials and edges of a bulk crystal in our DFT code (32 atoms): 24 s on 16 vCPUs (Intel Xeon).", "HSE06 band edges of a bulk crystal in our DFT code (32 atoms): 8 s on 60 vCPUs (AMD EPYC).", "r²SCAN+rVV10 relaxation of a slab in our DFT code, 7 runs (90 to 250 atoms): 138 to 3,516 s each on 16 vCPUs (Intel Xeon).", "r²SCAN+rVV10 single point of a slab in our DFT code, 3 runs (250 atoms): 515 to 1,254 s each on 60 vCPUs (AMD EPYC, Intel Xeon).", "r²SCAN+rVV10 single point of a slab in our DFT code, 4 runs (90 to 160 atoms): 311 to 604 s each on 16 vCPUs (Intel Xeon)."]}